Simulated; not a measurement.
{"series": "Adsorption of AlMe3 on monoclinic HfO₂(-111), beyond DFT", "what_changes": "how the surface is ended", "about": "These values are gathered from the members' own records, and the series may have further members that aren't given here. A pair of members is compared in the methods that have both. The methods disagree on it if two put it in opposite orders, each by more than any stated margin, and it's otherwise too close to tell if one is within that margin. Signs are counted likewise. A percentage is null where the mean size is within the margin. Agreement between methods doesn't show that they're right.", "quantities": [{"quantity": "adsorption energy, in eV", "methods_and_checks": ["Plane-wave PAW DFT, with one adsorbate in a periodic slab's cell. A learned potential proposed the poses, r²SCAN+rVV10 relaxed the best, and the other functionals took its lowest structure, which they relaxed again on metals and left as it was elsewhere, so another form may be lower in them. Each value is for the lowest structure found in which the adsorbate stays whole, counted from the clean slab and the free adsorbate, and is negative for binding. A member that reacted in every start, or in effect in its lowest structure, is missing. Reactions weren't searched for and no barrier was calculated, so a member with no remark on a lower product may be only metastable too. Members can also differ in their cell, as each one's coverage shows, and unlike surfaces in their slab's thickness and in how fully they're ended. The methods beyond DFT are single points on r²SCAN+rVV10's structures. The RPA takes the whole slab and PBEsol's orbitals, and rSE adds renormalised single excitations. A CCSD(T)-corrected value is RPA+rSE's on the slab, or failing that r²SCAN+rVV10's, plus CCSD(T)'s difference from it on a capped cluster."], "members": [{"member": "bare monoclinic HfO₂(-111)", "note": "0.8 per nm²; Al bonded to the surface's O at 1.79 Å; counted from the monomer, though its vapour can be largely dimers; in r²SCAN+rVV10 its class is unchecked against measurements; in RPA+rSE its class is unchecked against measurements", "RPA+rSE": -2.26, "RPA": -2.1, "r²SCAN+rVV10": -2.38, "rev-vdW-DF2": -1.98, "RPBE-D3": -1.87, "HSE06-D3": -2.49, "ωB97M-V": -2.42}, {"member": "chlorinated monoclinic HfO₂(-111), with 2.3 terminal Cl and 6.9 bridging Cl per nm²", "note": "0.8 per nm²; Al bonded to the surface's Cl at 2.59 Å; counted from the monomer, though its vapour can be largely dimers; in r²SCAN+rVV10 its class is unchecked against measurements; in RPA+rSE its class is unchecked against measurements", "RPA+rSE": -0.59, "RPA": -0.48, "r²SCAN+rVV10": -0.6, "rev-vdW-DF2": -0.53, "RPBE-D3": -0.54, "HSE06-D3": -0.74, "ωB97M-V": -0.65}, {"member": "fluorinated monoclinic HfO₂(-111), with 18.3 F per nm²", "note": "0.8 per nm²; C bonded to the surface's Hf at 2.31 Å, with 1 Al–C bond much stretched, with 3 Hf–F bonds of the slab opened; counted from a metastable form of the clean slab; counted from the monomer, though its vapour can be largely dimers; the search also met a lower product of a reaction, at -1.73 eV in r²SCAN+rVV10; in r²SCAN+rVV10 its class is unchecked against measurements; its own record has a doubt; in RPA+rSE its class is unchecked against measurements", "RPA+rSE": -0.85, "RPA": -0.84, "r²SCAN+rVV10": -0.94, "rev-vdW-DF2": -0.63, "RPBE-D3": -0.4, "HSE06-D3": -1.03, "ωB97M-V": -0.98}, {"member": "hydroxylated monoclinic HfO₂(-111), with 2.3 terminal OH and 2.3 bridging OH per nm²", "note": "0.8 per nm²; C bonded to the surface's Hf at 2.42 Å; counted from the monomer, though its vapour can be largely dimers; in r²SCAN+rVV10 its class is unchecked against measurements; in RPA+rSE its class is unchecked against measurements", "RPA+rSE": -1.99, "RPA": -1.83, "r²SCAN+rVV10": -2.17, "rev-vdW-DF2": -1.65, "RPBE-D3": -1.48, "HSE06-D3": -2.23, "ωB97M-V": -2.16}, {"member": "hydroxylated monoclinic HfO₂(-111), with 2.3 terminal OH, 2.3 bridging OH and 2.3 H₂O per nm²", "note": "0.8 per nm²; Al bonded to the surface's O at 1.89 Å, with 1 O–H bond of the slab opened; counted from the monomer, though its vapour can be largely dimers; in r²SCAN+rVV10 its class is unchecked against measurements; in RPA+rSE its class is unchecked against measurements", "RPA+rSE": -1.54, "RPA": -1.35, "r²SCAN+rVV10": -1.65, "rev-vdW-DF2": -1.32, "RPBE-D3": -1.28, "HSE06-D3": -1.68, "ωB97M-V": -1.63}], "agreement": {"margin": 0.05, "all methods": {"on_each_member's_sign": {"agree": 5, "disagree": 0}, "on_each_pair's_order": {"agree": 9, "disagree": 1}}, "RPA against RPA+rSE": {"on_each_member's_sign": {"agree": 5, "disagree": 0}, "on_each_pair's_order": {"agree": 10, "disagree": 0}, "mean_difference": 0.126, "mean_absolute_difference_as_percent_of_the_mean_size": 8.7, "mean_absolute_difference_in_changes_between_members_as_percent_of_their_mean_size": 9.2}, "r²SCAN+rVV10 against RPA+rSE": {"on_each_member's_sign": {"agree": 5, "disagree": 0}, "on_each_pair's_order": {"agree": 10, "disagree": 0}, "mean_difference": -0.102, "mean_absolute_difference_as_percent_of_the_mean_size": 7.1, "mean_absolute_difference_in_changes_between_members_as_percent_of_their_mean_size": 8.3}, "rev-vdW-DF2 against RPA+rSE": {"on_each_member's_sign": {"agree": 5, "disagree": 0}, "on_each_pair's_order": {"agree": 10, "disagree": 0}, "mean_difference": 0.224, "mean_absolute_difference_as_percent_of_the_mean_size": 15.5, "mean_absolute_difference_in_changes_between_members_as_percent_of_their_mean_size": 13.8}, "RPBE-D3 against RPA+rSE": {"on_each_member's_sign": {"agree": 5, "disagree": 0}, "on_each_pair's_order": {"agree": 9, "disagree": 1}, "mean_difference": 0.332, "mean_absolute_difference_as_percent_of_the_mean_size": 23.0, "mean_absolute_difference_in_changes_between_members_as_percent_of_their_mean_size": 24.8}, "HSE06-D3 against RPA+rSE": {"on_each_member's_sign": {"agree": 5, "disagree": 0}, "on_each_pair's_order": {"agree": 10, "disagree": 0}, "mean_difference": -0.188, "mean_absolute_difference_as_percent_of_the_mean_size": 13.0, "mean_absolute_difference_in_changes_between_members_as_percent_of_their_mean_size": 6.3}, "ωB97M-V against RPA+rSE": {"on_each_member's_sign": {"agree": 5, "disagree": 0}, "on_each_pair's_order": {"agree": 10, "disagree": 0}, "mean_difference": -0.122, "mean_absolute_difference_as_percent_of_the_mean_size": 8.4, "mean_absolute_difference_in_changes_between_members_as_percent_of_their_mean_size": 6.5}}}]}